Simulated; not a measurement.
{"material": "I4₁/amd Sn(100) on C2/c Ta₂O₅(100)", "family": "metals on semiconductors and insulators", "design": {"substrate": "Ta2O5", "film": "Sn", "fit": 1}, "method": "One abrupt interface between two stoichiometric slabs in vacuum, at 0 K, with the film strained to the substrate. Indices are on the axes of each space group's standard setting. Each crystal was relaxed beforehand in r²SCAN+rVV10 in VASP. The learned potential PET-MAD ranked its faces and endings, and with D3 chose the arrangement, and but for magnetic metals and some other magnets set the film's thinning and inner displacements and each slab's far face, which DFT holds as they are. r²SCAN+rVV10 in our DFT code (PAW, 480 eV, dipole correction) relaxed up to 6 Å on each side of the interface, and the same atoms of each slab alone, for up to three pairs of endings. The values are those of the pair with the highest work of separation less the cost of its two cuts, which is the potential's less what the bare slabs gain in DFT. Band edges are those of the unstrained bulk crystals in HSE06, plus any spin–orbit shift from r²SCAN in VASP, lined up by the atoms' potentials in each slab's middle, and followed to the interface along any field there.", "check_against_measurements": {"summary": "The barriers were compared with published measurements on 249 pairs, whatever face was measured and with a pair's two barriers related by its measured gap, and were 0.45 eV off for electrons and 0.53 for holes (root mean square), with the largest misses on wide gaps. Their differences between two substrates under one metal beat predicting none, though for electrons only narrowly without the gaps of over 5 eV, but those between two metals on one substrate didn't: they were 0.44 eV off against 0.38, though 70% of those measured at 0.2 eV or more had the right sign. The works were compared with those of 62 pairs, mostly from liquid drops on ceramics or glass and then raised by 28% (the median by which the solid metals' calculated surface energies exceed their liquids' measured surface tensions), and were 0.76 J/m² too high on average, most of all on nitrides, SiC and diamond, and their differences were worse than predicting none (1.04 against 0.54 J/m²). The dipole is unchecked. Where two metals' barriers were calculated to differ by 0.65 eV or more, the measured difference was typically a third of that, so a ranking of metals is the calculation's, and may not hold in real contacts. The 25 electron barriers that were calculated at 0.6 eV or less, with 1.5 eV or more for holes, were 0.5 eV too low on average. About a fifth of the library was added after this comparison: most of its magnets, ordered alloys and semimetals, every crystal of over 24 atoms, and those with Pr, Nd or a noble gas. Eleven electron barriers with those metals, seven of them Cr's, were then 0.77 eV off, or 0.43 without Cr on BN, which was 2.2 eV too low. Three more were stopped unfinished.", "properties": {"electron barrier": {"bar": "missed, with an error in a change of substrate of 0.63 eV, against a bar of 0.40 and 1.31 for predicting no change", "least_change_taken_as_resolved": "0.65 eV"}, "hole barrier": {"bar": "missed, with an error in a change of substrate of 0.80 eV, against a bar of 0.40 and 1.71 for predicting no change", "least_change_taken_as_resolved": "0.8 eV"}}, "failed": {"a barrier's change between two metals on one substrate": "an error of 0.44 eV, against a bar of 0.40 and 0.38 for predicting no change", "work of separation": "an error in a change of 1.04 J/m², against a bar of 0.45 and 0.54 for predicting no change"}}, "known_limit": "Against measurements of liquid metals on crystals with a gap, this method's works of separation did worse than predicting no change. They are those of ideal, clean faces, and can be many times the measured ones, above all on diamond, SiC and nitrides. Our DFT code often warns that a k-mesh, which is shifted off Γ, lacks the crystal's symmetry. For 107 bulk crystals with that warning, the HSE06 gaps were within 0.1 eV of VASP's. Its effect on the slabs is untested.", "warnings": ["This is the B form of Ta₂O₅, which is made under pressure, and not the form of usual films.", "Nothing tests how far the two crystals would react in time, or whether this interface could be grown. Other faces, endings or oxygen contents can give very different values."], "caution": "Some of these results are doubtful; see the notes after them.", "substrate": {"formula": "Ta2O5", "space_group": "C2/c", "lattice_lengths_A": [12.798, 4.838, 5.511], "face": "(100)", "cells_in_the_ending": 1, "outer_planes_before_relaxing": "O₂, Ta₂ at 0.8 Å, O₂ at 1.2 Å, O₂ at 2.5 Å", "on_the_relaxed_bare_face": "each element's outermost atom lies at a depth of 0.0 Å for O and 0.8 Å for Ta", "hse06_gap_eV": 4.69, "r2scan_rvv10_gap_without_spin_orbit_coupling_eV": 3.68, "spin_orbit_coupling_included": true, "bare_ionisation_energy_eV": 8.86, "bare_electron_affinity_eV": 4.17}, "film": {"formula": "Sn", "space_group": "I4_1/amd", "lattice_lengths_A": [5.836, 5.836, 3.185], "face": "(100)", "cells_in_the_ending": 1, "outer_planes_before_relaxing": "Sn₂, Sn₂ at 2.9 Å", "note": "The lattice lengths are the unstrained crystal's, and the bare levels the strained film's.", "bare_work_function_eV": 4.1}, "fit": "6 cells of Sn(100) on 4 of Ta₂O₅(100), with [013] along [001], in 106.6 Å² and 216 atoms; the film is strained by +0.3% and −4.7% in the plane and +2.2% along its normal", "values": {"electron_barrier_eV": 0.3, "hole_barrier_eV": 4.39, "work_of_separation_J_per_m2": 0.46, "shortest_distance_across_A": 2.74, "interface_dipole_eV": -0.38}, "standard_errors": {"electron_barrier_eV": 0.2, "hole_barrier_eV": 0.2, "interface_dipole_eV": 0.2}, "definitions": {"electron_barrier_eV": "The substrate's conduction edge less the Fermi level.", "hole_barrier_eV": "The Fermi level less the substrate's valence edge.", "work_of_separation_J_per_m2": "The energy to part the interface into two relaxed slabs, with the film still strained.", "shortest_distance_across_A": "The shortest distance between an atom of the substrate and one of the film.", "interface_dipole_eV": "How far joining raises the film's levels against the substrate's, from where a common vacuum level puts them.", "standard_errors": "Rough allowances for tied endings, a field in a slab, charge in r²SCAN's bands or a semimetal's gap on the k-mesh. They aren't statistical, and leave out the method's own error."}, "search": ["the learned potential PET-MAD, with D3's dispersion, relaxed 32 placings, and has a work of separation of 0.50 J/m² for this one", "Ta₂O₅ ends, before relaxing and in one cell of its face, in O₂, Ta₂ at 0.8 Å, O₂ at 1.2 Å, O₂ at 2.5 Å", "Sn ends, before relaxing and in one cell of its face, in Sn₂, Sn₂ at 2.9 Å"], "other_endings": [], "bonding": "shortest distance across 2.74 Å (Sn–O, the film's atom first); contacts within 1.17 times their covalent radii and 0.7 Å of both atoms' shortest: Sn–Ta 3.8 per nm² at 3.52–3.59 Å", "structure": {"cell_A": [[0.0, 11.022, 0.0], [-9.676, -5.511, 0.0], [0.0, 0.0, 43.2]], "symbols": "O O Ta Ta O O O O O O Ta Ta O O O O Ta Ta O O O O O O Ta Ta O O O O Ta Ta O O O O O O Ta Ta O O O O Ta Ta O O O O O O Ta Ta O O O O Ta Ta O O O O O O Ta Ta O O O O Ta Ta O O O O O O Ta Ta O O O O Ta Ta O O O O O O Ta Ta O O O O Ta Ta O O O O O O Ta Ta O O O O Ta Ta O O O O O O Ta Ta O O O O Ta Ta O O O O O O Ta Ta O O O O Ta Ta O O O O O O Ta Ta O O O O Ta Ta O O O O O O Ta Ta O O Sn Sn Sn Sn Sn Sn Sn Sn Sn Sn Sn Sn Sn Sn Sn Sn Sn Sn Sn Sn Sn Sn Sn Sn Sn Sn Sn Sn Sn Sn Sn Sn Sn Sn Sn Sn Sn Sn Sn Sn Sn Sn Sn Sn Sn Sn Sn Sn", "substrate_atoms": 168, "positions_from_the_learned_potential_A": [[-4.7, 5.14, 7.03], [-0.15, 2.39, 7.03], [-3.76, 3.65, 7.84], [-1.08, 0.89, 7.83], [-2.57, 2.12, 7.84], [-2.28, 4.88, 7.84], [-0.5, 0.99, 9.63], [-4.35, 3.74, 9.63], [-2.14, 2.86, 10.97], [-2.7, 0.11, 10.97], [-1.19, 1.34, 11.36], [-3.64, 4.09, 11.36], [-0.35, 5.05, 12.18], [-4.49, 2.29, 12.18], [-2.07, 1.22, 13.28], [-2.77, 3.98, 13.28], [-1.23, 4.94, 14.1], [-3.61, 2.19, 14.1], [-0.27, 3.41, 14.48], [-4.56, 0.66, 14.48], [-2.88, 2.55, 15.83], [-1.96, 5.3, 15.83], [-4.56, 4.44, 17.17], [-0.27, 1.68, 17.17], [-3.61, 2.91, 17.56], [-1.23, 0.15, 17.56], [-2.77, 1.12, 18.38], [-2.07, 3.88, 18.38], [-4.49, 2.8, 19.51], [-0.35, 0.04, 19.51], [-3.63, 0.98, 20.26], [-1.21, 3.74, 20.26], [-2.7, 4.98, 20.7], [-2.14, 2.22, 20.7], [-0.51, 4.09, 22.05], [-4.33, 1.33, 22.05], [-2.35, 0.1, 23.8], [-2.48, 2.86, 23.79], [-1.08, 4.21, 23.81], [-3.76, 1.46, 23.81], [-0.09, 2.72, 24.78], [-4.75, 5.47, 24.78], [-4.7, -0.37, 7.03], [-0.15, 7.9, 7.03], [-3.76, -1.86, 7.84], [-1.08, 6.4, 7.83], [-2.57, 7.63, 7.84], [-2.28, -0.63, 7.84], [-0.5, 6.5, 9.63], [-4.35, -1.77, 9.63], [-2.14, 8.37, 10.97], [-2.7, 5.62, 10.97], [-1.19, 6.85, 11.36], [-3.64, -1.42, 11.36], [-0.35, 10.56, 12.18], [-4.49, 7.8, 12.18], [-2.07, 6.73, 13.28], [-2.77, -1.53, 13.28], [-1.23, -0.57, 14.1], [-3.61, 7.7, 14.1], [-0.27, 8.93, 14.48], [-4.56, 6.17, 14.48], [-2.88, 8.06, 15.83], [-1.96, -0.21, 15.83], [-4.56, -1.07, 17.17], [-0.27, 7.19, 17.17], [-3.61, 8.42, 17.56], [-1.23, 5.66, 17.56], [-2.77, 6.63, 18.38], [-2.07, 9.39, 18.38], [-4.49, 8.31, 19.51], [-0.35, 5.55, 19.51], [-3.63, 6.49, 20.26], [-1.21, 9.25, 20.26], [-2.7, -0.54, 20.7], [-2.14, 7.73, 20.7], [-0.51, 9.6, 22.06], [-4.33, 6.85, 22.05], [-2.35, 5.62, 23.8], [-2.48, 8.37, 23.79], [-1.08, 9.72, 23.82], [-3.76, 6.97, 23.81], [-0.09, 8.23, 24.78], [-4.75, -0.04, 24.78], [-9.54, -0.37, 7.03], [-4.99, 7.9, 7.03], [-8.6, -1.86, 7.84], [-5.92, 6.4, 7.83], [-7.41, -3.39, 7.84], [-7.12, -0.63, 7.84], [-5.33, 6.5, 9.63], [-9.18, -1.77, 9.63], [-6.98, -2.65, 10.97], [-7.54, 5.62, 10.97], [-6.03, 6.85, 11.36], [-8.48, -1.42, 11.36], [-5.19, -0.46, 12.18], [-9.33, -3.22, 12.18], [-6.91, 6.73, 13.28], [-7.6, -1.53, 13.28], [-6.07, -0.57, 14.1], [-8.44, -3.32, 14.1], [-5.11, -2.1, 14.48], [-9.4, -4.85, 14.48], [-7.72, -2.96, 15.83], [-6.8, -0.21, 15.83], [-9.4, -1.07, 17.17], [-5.11, 7.19, 17.17], [-8.44, -2.6, 17.56], [-6.07, 5.66, 17.56], [-7.6, 6.63, 18.38], [-6.91, -1.64, 18.38], [-9.32, -2.71, 19.5], [-5.19, 5.56, 19.5], [-8.46, -4.53, 20.25], [-6.05, -1.78, 20.25], [-7.55, -0.54, 20.71], [-6.97, -3.29, 20.71], [-5.3, -1.36, 22.01], [-9.22, -4.11, 22.01], [-7.03, 5.9, 23.68], [-7.48, -2.37, 23.68], [-5.96, -1.26, 23.73], [-8.56, -4.01, 23.73], [-5.03, -2.77, 24.5], [-9.48, -0.02, 24.5], [-9.54, 5.14, 7.03], [-4.99, 2.39, 7.03], [-8.6, 3.65, 7.84], [-5.92, 0.89, 7.83], [-7.41, 2.12, 7.84], [-7.12, 4.88, 7.84], [-5.33, 0.99, 9.63], [-9.18, 3.74, 9.63], [-6.98, 2.86, 10.97], [-7.54, 0.11, 10.97], [-6.03, 1.34, 11.36], [-8.48, 4.09, 11.36], [-5.19, 5.05, 12.18], [-9.33, 2.29, 12.18], [-6.91, 1.22, 13.28], [-7.6, 3.98, 13.28], [-6.07, 4.94, 14.1], [-8.44, 2.19, 14.1], [-5.11, 3.41, 14.48], [-9.4, 0.66, 14.48], [-7.72, 2.55, 15.83], [-6.8, 5.3, 15.83], [-9.4, 4.44, 17.17], [-5.11, 1.68, 17.17], [-8.44, 2.91, 17.56], [-6.07, 0.15, 17.56], [-7.6, 1.12, 18.38], [-6.91, 3.88, 18.38], [-9.32, 2.8, 19.5], [-5.19, 0.05, 19.5], [-8.46, 0.98, 20.25], [-6.05, 3.74, 20.25], [-7.55, 4.97, 20.71], [-6.97, 2.22, 20.71], [-5.3, 4.16, 22.01], [-9.22, 1.4, 22.0], [-7.03, 0.38, 23.68], [-7.48, 3.14, 23.68], [-5.96, 4.25, 23.73], [-8.56, 1.5, 23.73], [-5.02, 2.74, 24.5], [-9.48, 5.49, 24.5], [-4.78, -0.21, 36.17], [-8.12, -0.01, 36.17], [-7.99, -0.22, 33.19], [-4.91, -0.0, 33.19], [-4.78, -0.2, 30.29], [-8.11, -0.01, 30.19], [-8.03, -0.15, 27.25], [-4.83, -0.07, 27.04], [-9.61, -2.96, 36.17], [-3.29, 2.74, 36.17], [-3.15, 2.53, 33.19], [-0.07, 2.75, 33.19], [-9.63, -2.96, 30.29], [-3.3, 2.72, 30.18], [-3.2, 2.62, 27.27], [-0.04, 2.69, 27.04], [-3.16, 8.06, 36.17], [-6.51, -2.77, 36.17], [-6.38, -2.98, 33.19], [-3.3, 8.26, 33.19], [-3.17, 8.05, 30.18], [-6.53, -2.76, 30.2], [-6.42, -2.92, 27.26], [-3.25, 8.2, 27.27], [-8.0, 5.3, 36.17], [-1.67, -0.01, 36.17], [-1.54, -0.22, 33.19], [-8.13, 5.51, 33.19], [-7.99, 5.32, 30.19], [-1.67, -0.03, 30.19], [-1.58, -0.13, 27.27], [-8.09, 5.43, 27.26], [-1.55, 5.3, 36.17], [-4.9, 5.5, 36.17], [-4.76, 5.29, 33.19], [-1.68, 5.51, 33.19], [-1.54, 5.29, 30.18], [-4.89, 5.48, 30.29], [-4.78, 5.37, 27.04], [-1.62, 5.44, 27.26], [-6.39, 2.55, 36.17], [-0.06, 8.26, 36.17], [-9.6, 2.53, 33.19], [-6.52, 2.75, 33.19], [-6.41, 2.56, 30.2], [-0.06, 8.24, 30.29], [-0.0, 8.13, 27.05], [-6.47, 2.68, 27.25]], "relaxed_positions_A": [[-4.7, 5.14, 7.03], [-0.15, 2.39, 7.03], [-3.76, 3.65, 7.84], [-1.08, 0.89, 7.83], [-2.57, 2.12, 7.84], [-2.28, 4.88, 7.84], [-0.5, 0.99, 9.63], [-4.35, 3.74, 9.63], [-2.14, 2.86, 10.97], [-2.7, 0.11, 10.97], [-1.19, 1.34, 11.36], [-3.64, 4.09, 11.36], [-0.35, 5.05, 12.18], [-4.49, 2.29, 12.18], [-2.07, 1.22, 13.28], [-2.77, 3.98, 13.28], [-1.23, 4.94, 14.1], [-3.61, 2.19, 14.1], [-0.27, 3.41, 14.48], [-4.56, 0.66, 14.48], [-2.88, 2.55, 15.83], [-1.96, 5.3, 15.83], [-4.56, 4.44, 17.17], [-0.27, 1.68, 17.17], [-3.61, 2.91, 17.56], [-1.23, 0.15, 17.56], [-2.77, 1.12, 18.38], [-2.07, 3.88, 18.38], [-4.49, 2.81, 19.49], [-0.35, 0.06, 19.49], [-3.64, 1.02, 20.3], [-1.19, 3.77, 20.3], [-2.7, 5.0, 20.69], [-2.14, 2.25, 20.69], [-0.5, 4.13, 22.05], [-4.34, 1.37, 22.05], [-2.27, 0.26, 23.78], [-2.57, 3.01, 23.76], [-1.09, 4.27, 23.84], [-3.76, 1.52, 23.84], [-0.15, 2.73, 24.67], [-4.7, 5.49, 24.67], [-4.7, -0.37, 7.03], [-0.15, 7.9, 7.03], [-3.76, -1.86, 7.84], [-1.08, 6.4, 7.83], [-2.57, 7.63, 7.84], [-2.28, -0.63, 7.84], [-0.5, 6.5, 9.63], [-4.35, -1.77, 9.63], [-2.14, 8.37, 10.97], [-2.7, 5.62, 10.97], [-1.19, 6.85, 11.36], [-3.64, -1.42, 11.36], [-0.35, 10.56, 12.18], [-4.49, 7.8, 12.18], [-2.07, 6.73, 13.28], [-2.77, -1.53, 13.28], [-1.23, -0.57, 14.1], [-3.61, 7.7, 14.1], [-0.27, 8.93, 14.48], [-4.56, 6.17, 14.48], [-2.88, 8.06, 15.83], [-1.96, -0.21, 15.83], [-4.56, -1.07, 17.17], [-0.27, 7.19, 17.17], [-3.61, 8.42, 17.56], [-1.23, 5.66, 17.56], [-2.77, 6.63, 18.38], [-2.07, 9.39, 18.38], [-4.49, 8.32, 19.49], [-0.35, 5.57, 19.49], [-3.65, 6.53, 20.3], [-1.19, 9.28, 20.3], [-2.7, -0.51, 20.69], [-2.14, 7.76, 20.69], [-0.5, 9.64, 22.05], [-4.33, 6.88, 22.05], [-2.27, 5.77, 23.79], [-2.57, 8.53, 23.76], [-1.09, 9.78, 23.84], [-3.75, 7.03, 23.85], [-0.15, 8.25, 24.66], [-4.69, -0.02, 24.67], [-9.54, -0.37, 7.03], [-4.99, 7.9, 7.03], [-8.6, -1.86, 7.84], [-5.92, 6.4, 7.83], [-7.41, -3.39, 7.84], [-7.12, -0.63, 7.84], [-5.33, 6.5, 9.63], [-9.18, -1.77, 9.63], [-6.98, -2.65, 10.97], [-7.54, 5.62, 10.97], [-6.03, 6.85, 11.36], [-8.48, -1.42, 11.36], [-5.19, -0.46, 12.18], [-9.33, -3.22, 12.18], [-6.91, 6.73, 13.28], [-7.6, -1.53, 13.28], [-6.07, -0.57, 14.1], [-8.44, -3.32, 14.1], [-5.11, -2.1, 14.48], [-9.4, -4.85, 14.48], [-7.72, -2.96, 15.83], [-6.8, -0.21, 15.83], [-9.4, -1.07, 17.17], [-5.11, 7.19, 17.17], [-8.44, -2.6, 17.56], [-6.07, 5.66, 17.56], [-7.6, 6.63, 18.38], [-6.91, -1.64, 18.38], [-9.32, -2.69, 19.48], [-5.19, 5.57, 19.49], [-8.48, -4.49, 20.28], [-6.03, -1.74, 20.28], [-7.54, -0.51, 20.69], [-6.97, -3.27, 20.69], [-5.3, -1.35, 22.0], [-9.22, -4.1, 22.0], [-7.05, 5.9, 23.68], [-7.47, -2.36, 23.69], [-5.94, -1.21, 23.76], [-8.58, -3.96, 23.76], [-5.07, -2.76, 24.53], [-9.45, -0.01, 24.53], [-9.54, 5.14, 7.03], [-4.99, 2.39, 7.03], [-8.6, 3.65, 7.84], [-5.92, 0.89, 7.83], [-7.41, 2.12, 7.84], [-7.12, 4.88, 7.84], [-5.33, 0.99, 9.63], [-9.18, 3.74, 9.63], [-6.98, 2.86, 10.97], [-7.54, 0.11, 10.97], [-6.03, 1.34, 11.36], [-8.48, 4.09, 11.36], [-5.19, 5.05, 12.18], [-9.33, 2.29, 12.18], [-6.91, 1.22, 13.28], [-7.6, 3.98, 13.28], [-6.07, 4.94, 14.1], [-8.44, 2.19, 14.1], [-5.11, 3.41, 14.48], [-9.4, 0.66, 14.48], [-7.72, 2.55, 15.83], [-6.8, 5.3, 15.83], [-9.4, 4.44, 17.17], [-5.11, 1.68, 17.17], [-8.44, 2.91, 17.56], [-6.07, 0.15, 17.56], [-7.6, 1.12, 18.38], [-6.91, 3.88, 18.38], [-9.32, 2.82, 19.48], [-5.19, 0.06, 19.48], [-8.48, 1.02, 20.28], [-6.03, 3.77, 20.28], [-7.54, 5.0, 20.69], [-6.97, 2.24, 20.69], [-5.3, 4.16, 22.0], [-9.21, 1.41, 22.0], [-7.05, 0.39, 23.69], [-7.47, 3.15, 23.69], [-5.94, 4.31, 23.76], [-8.57, 1.55, 23.76], [-5.07, 2.75, 24.53], [-9.45, 5.51, 24.53], [-4.77, -0.32, 36.2], [-8.12, -0.12, 36.2], [-7.99, -0.33, 33.22], [-4.9, -0.11, 33.22], [-4.83, -0.2, 30.32], [-8.03, -0.2, 30.23], [-8.13, -0.23, 27.28], [-4.77, -0.31, 27.39], [-9.61, -3.07, 36.2], [-3.28, 2.63, 36.2], [-3.15, 2.42, 33.22], [-0.07, 2.64, 33.22], [-9.68, -2.96, 30.33], [-3.22, 2.53, 30.18], [-3.26, 2.55, 27.23], [0.01, 2.46, 27.41], [-3.16, 7.95, 36.2], [-6.51, -2.88, 36.2], [-6.37, -3.09, 33.22], [-3.29, 8.15, 33.22], [-3.24, 8.06, 30.16], [-6.46, -2.97, 30.22], [-6.49, -2.96, 27.26], [-3.18, 7.94, 27.2], [-8.0, 5.2, 36.2], [-1.67, -0.12, 36.2], [-1.54, -0.33, 33.22], [-8.13, 5.4, 33.22], [-8.05, 5.31, 30.22], [-1.58, -0.22, 30.18], [-1.66, -0.2, 27.23], [-8.03, 5.18, 27.26], [-1.55, 5.2, 36.2], [-4.89, 5.39, 36.2], [-4.76, 5.18, 33.22], [-1.68, 5.4, 33.22], [-1.61, 5.3, 30.19], [-4.82, 5.3, 30.33], [-4.88, 5.29, 27.4], [-1.58, 5.22, 27.25], [-6.38, 2.44, 36.2], [-0.06, 8.15, 36.2], [-9.6, 2.42, 33.22], [-6.52, 2.64, 33.22], [-6.48, 2.56, 30.22], [-0.0, 8.05, 30.33], [-0.06, 8.07, 27.42], [-6.41, 2.41, 27.26]], "largest_force_eV_per_A": 0.07}, "notes_on_the_results": {"warnings": ["The Fermi level has reached r²SCAN's own conduction band, whose carriers hold it back, so the barriers are less sure. The edges are read just behind the relaxed atoms.", "In the joined cell, through much of the slab of Sn, some distances between neighbours have changed by about 0.5 Å beyond any strain, so it may no longer have the structure that is named."]}, "run_times": ["structure search with the learned potential PET-MAD and D3 (216 atoms): 322 s on 16 vCPUs (Intel Xeon).", "r²SCAN+rVV10 potentials and edges of a bulk crystal in our DFT code (14 atoms): 9 s on 16 vCPUs (Intel Xeon).", "HSE06 band edges of a bulk crystal in our DFT code (14 atoms): 10 s on 16 vCPUs (AMD EPYC).", "r²SCAN+rVV10 relaxation of a slab in our DFT code, 3 runs (48 to 216 atoms): 146 to 1,005 s each on 16 vCPUs (AMD EPYC, Intel Xeon).", "r²SCAN+rVV10 single point of a slab in our DFT code (216 atoms): 291 s on 60 vCPUs (Intel Xeon).", "r²SCAN+rVV10 single point of a slab in our DFT code, 2 runs (48 to 168 atoms): 96 to 243 s each on 16 vCPUs (Intel Xeon)."]}